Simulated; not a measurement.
{"material": "amorphous Si₄₉Y₃₇La₁₄ oxide", "family": "silicate, aluminate and oxynitride glasses", "design": {"Al": 0, "Mg": 0, "Sr": 0, "La": 14, "Y": 37, "Sc": 0, "Ta": 0, "Ti": 0, "nitrogen": 0}, "nominal_atomic_percent": {"Si": 17.85, "Y": 13.48, "La": 5.1, "O": 63.57}, "method": "One small cell of this glass, which a learned potential quenched from the melt. r²SCAN in the DFT code relaxed the atoms without spin, in a cell whose volume the potential had set, and HSE06 was run on the result. A gap lies between a cell's highest filled and lowest empty levels at Γ, so tail and defect states count. The formation energy is from the elements' crystals and O₂ and N₂ molecules, with no correction. The quench is many orders of magnitude faster than any real melt's, and the glass has no hydrogen or pores, so a deposited film may be denser or lighter. This composition may crystallise or unmix when it is really melted.", "check_against_measurements": "None of these values has been checked against measurements.", "atoms_in_the_cell": {"La": 4, "O": 49, "Si": 14, "Y": 10}, "shows_crystalline_order": false, "formation_energy_ev_per_atom": -3.355, "r2scan_gap_ev": 4.498, "hse06_gap_ev": 5.573, "relaxation": {"converged": true, "steps": 7, "energy_change_ev": -0.139, "largest_force_left_ev_per_angstrom": 0.051}, "structure_from_the_learned_potential": {"cubic_cell_side_angstrom": 10.234, "positions_angstrom": {"La": [[5.627, 0.462, 6.771], [4.603, 3.438, 3.85], [5.893, 7.735, 3.693], [2.105, 9.538, 5.422]], "O": [[9.031, 7.219, 8.725], [4.534, 5.859, 4.186], [8.421, 6.714, 6.262], [4.497, 4.061, 1.505], [6.032, 9.296, 1.998], [3.489, 6.09, 0.04], [8.644, 3.624, 5.738], [7.425, 2.608, 0.034], [1.401, 7.523, 9.102], [5.549, 4.64, 9.518], [8.596, 1.477, 4.262], [9.984, 9.713, 8.684], [0.613, 5.375, 6.668], [5.552, 1.715, 4.976], [0.274, 8.056, 6.706], [2.221, 9.978, 2.054], [0.035, 7.196, 1.763], [4.029, 9.572, 3.937], [8.711, 0.524, 1.701], [9.914, 2.345, 9.76], [4.577, 2.199, 8.295], [6.032, 0.413, 9.869], [7.754, 1.643, 7.273], [8.094, 7.383, 2.959], [10.16, 6.522, 4.345], [3.113, 0.457, 7.195], [4.582, 1.387, 2.195], [7.204, 8.488, 10.116], [6.978, 9.559, 4.802], [4.316, 8.687, 0.099], [2.256, 4.591, 4.226], [2.244, 3.115, 7.306], [2.315, 1.727, 9.516], [2.488, 7.223, 5.245], [6.532, 6.5, 8.066], [1.231, 2.574, 1.623], [9.896, 3.561, 3.547], [4.148, 5.467, 7.395], [10.069, 9.091, 3.913], [7.079, 3.374, 3.375], [6.366, 4.037, 7.013], [9.073, 4.712, 0.685], [7.482, 8.972, 7.381], [0.5, 1.033, 5.63], [2.553, 1.521, 3.909], [5.96, 6.305, 1.352], [8.568, 4.017, 8.352], [1.467, 4.277, 10.029], [2.469, 6.528, 2.616]], "Si": [[9.672, 7.66, 3.232], [8.447, 3.113, 4.156], [4.822, 5.404, 0.626], [10.046, 6.576, 5.979], [5.8, 9.19, 0.38], [7.806, 3.272, 7.118], [2.912, 6.133, 4.154], [3.013, 1.87, 8.011], [0.126, 8.196, 8.408], [5.601, 5.16, 7.937], [7.769, 7.411, 7.621], [1.227, 2.691, 0.025], [3.402, 0.492, 2.931], [8.707, 3.509, 9.906]], "Y": [[6.764, 0.795, 3.173], [2.251, 5.44, 8.33], [5.231, 2.407, 0.132], [8.869, 10.13, 5.887], [0.242, 0.965, 2.858], [2.466, 7.946, 0.874], [0.97, 3.264, 5.544], [8.326, 0.426, 9.841], [0.884, 4.843, 2.122], [8.085, 6.735, 0.802]]}}, "structure_relaxed_by_dft": {"cubic_cell_side_angstrom": 10.234, "positions_angstrom": {"La": [[5.58, 0.487, 6.695], [4.62, 3.471, 3.832], [5.871, 7.729, 3.73], [2.082, 9.515, 5.414]], "O": [[9.011, 7.198, 8.728], [4.515, 5.847, 4.183], [8.398, 6.664, 6.267], [4.456, 4.076, 1.476], [5.982, 9.252, 2.037], [3.491, 6.111, 10.229], [8.659, 3.606, 5.73], [7.45, 2.599, 0.015], [1.393, 7.481, 9.08], [5.581, 4.665, 9.532], [8.546, 1.481, 4.226], [10.027, 9.685, 8.737], [0.615, 5.362, 6.646], [5.597, 1.764, 4.975], [0.225, 8.044, 6.71], [2.271, 9.949, 2.158], [0.025, 7.183, 1.772], [4.085, 9.637, 4.055], [8.744, 0.5, 1.679], [9.94, 2.331, 9.76], [4.565, 2.218, 8.299], [6.044, 0.422, 9.971], [7.762, 1.644, 7.261], [8.074, 7.388, 2.955], [10.143, 6.53, 4.35], [3.087, 0.501, 7.158], [4.606, 1.394, 2.222], [7.203, 8.495, 10.147], [6.961, 9.571, 4.799], [4.322, 8.699, 0.071], [2.233, 4.595, 4.181], [2.222, 3.124, 7.335], [2.334, 1.715, 9.532], [2.507, 7.228, 5.211], [6.494, 6.529, 8.039], [1.24, 2.557, 1.624], [9.908, 3.514, 3.546], [4.161, 5.42, 7.383], [10.047, 9.09, 3.905], [7.092, 3.456, 3.377], [6.393, 4.032, 7.041], [9.084, 4.688, 0.684], [7.506, 8.962, 7.354], [0.482, 1.058, 5.537], [2.596, 1.571, 3.968], [5.906, 6.336, 1.37], [8.614, 4.006, 8.341], [1.489, 4.265, 10.04], [2.483, 6.538, 2.582]], "Si": [[9.65, 7.657, 3.229], [8.439, 3.115, 4.147], [4.805, 5.419, 0.62], [10.018, 6.554, 5.977], [5.795, 9.182, 0.417], [7.828, 3.27, 7.115], [2.905, 6.129, 4.119], [3.008, 1.877, 8.021], [0.104, 8.17, 8.411], [5.609, 5.152, 7.944], [7.768, 7.403, 7.612], [1.246, 2.682, 0.026], [3.436, 0.524, 3.007], [8.738, 3.492, 9.894]], "Y": [[6.748, 0.774, 3.152], [2.259, 5.431, 8.324], [5.236, 2.413, 0.133], [8.844, 10.161, 5.86], [0.227, 0.986, 2.887], [2.484, 7.981, 0.842], [1.009, 3.241, 5.525], [8.317, 0.41, 9.834], [0.89, 4.833, 2.099], [8.041, 6.714, 0.816]]}}, "run_times": ["a learned potential's quench at 7 K/ps in LAMMPS, 4 melts to a run, 4 runs (398 to 401 atoms): 2,541 to 4,513 s each on 4 vCPUs (AMD EPYC, Intel Xeon).", "a learned potential's quench of 6 small cells in LAMMPS (77 atoms): 231 s on 4 vCPUs (AMD EPYC).", "r²SCAN relaxation, 6 runs (77 to 82 atoms): 21 to 130 s each on 16 vCPUs (AMD EPYC, Intel Xeon).", "r²SCAN single point, 6 runs (77 to 82 atoms): 6 to 14 s each on 16 vCPUs (AMD EPYC, Intel Xeon).", "HSE06 single point, 6 runs (77 to 82 atoms): 18 to 39 s each on 16 vCPUs (AMD EPYC, Intel Xeon)."]}